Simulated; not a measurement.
{"formula": "TaI5Cl6", "space_group": "P-1", "property": "Bader charges", "method": {"name": "r²SCAN+rVV10, with Bader's analysis of the density", "program": "our DFT code", "known_error": "In our tests on over 100 crystals, our DFT code's and VASP's mean charges of an element differed by 0.01 e in the median, and by about 0.3 e at most, in perchlorates, where our DFT code's match a calculation with all the electrons."}, "notes": ["Sites are numbered by element in the order of the structure's list, and are given only where an element's atoms differ by 0.05 e or more.", "A Bader charge is not an oxidation state: in a salt it's usually smaller, and in an alloy it also counts how the atoms share the space.", "Our own script averages the atoms' charges, and gives any maximum of the density on a bond between two like atoms of a non-metal or metalloid to those atoms.", "The values leave out spin–orbit coupling."], "caution": "The crystal's structure or ground state is in some doubt; see the notes after the results.", "structure": {"cell": {"a": 6.546, "b": 8.467, "c": 7.688, "alpha": 103.47, "beta": 96.94, "gamma": 92.18}, "sites": [["Ta", "1a", 0, 0, 0], ["I", "1g", 0, 0.5, 0.5], ["I", "2i", 0.3909, 0.549, 0.7444], ["I", "2i", 0.4447, 0.7445, 0.2869], ["Cl", "2i", 0.0815, 0.27, -0.0065], ["Cl", "2i", 0.2781, 0.9182, 0.841], ["Cl", "2i", 0.2171, 1.0416, 0.2814]], "relaxed_in": "r²SCAN+rVV10", "starting_structure": "a guess, made by putting other elements into another crystal's structure, and relaxing or resizing it with learned potentials"}, "values": {"mean_charges_e": {"Ta": 2.6, "I": 0.15, "Cl": -0.56}, "charges_of_unlike_sites_e": {"I1": 0.08, "I2": 0.19, "I3": 0.14}, "mean_basin_volumes_Å3": {"Ta": 10.8, "I": 41.5, "Cl": 30.3}}, "ground_state": {"method": "r²SCAN+rVV10", "program": "our DFT code", "energy_above_hull_meV_per_atom": 8, "magnetic_order": "none"}, "notes_on_the_results": {"notes": ["The basins leave out 2% of the cell, where the density is under 0.001 electrons per bohr³.", "The remaining notes are on the crystal's structure and ground state.", "The crystal's relaxation moved far from the starting structure.", "In our tests on crystals of molecules, so narrow a gap in r²SCAN+rVV10 was typically 25 to 40% narrower than HSE06's."]}, "run_times": {"this_property": ["Our DFT code, r²SCAN+rVV10 single point with Bader charges (12 atoms, 100 k-points): 20 s on 16 vCPUs (Intel Xeon)."]}}